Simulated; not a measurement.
{"formula": "FrAu2As", "space_group": "Cmcm", "property": "effective masses", "method": {"name": "r²SCAN+rVV10 without spin–orbit coupling or phonons, as the bare bands' conductivity masses, averaged over each edge's carriers at 300 K", "program": "The DFT code and BoltzTraP2 26.3.1", "known_error": "In our tests against HSE06 with spin–orbit coupling, r²SCAN's mean masses were 8% off for the electrons of 12 semiconductors and 13% off for the holes of nine, which were mostly too light."}, "notes": ["A carrier's mass is the harmonic mean over directions.", "The distance to the next band is the least at one k-point, among the states within 0.1 eV of the edge.", "Coordinates of k are in the reciprocal axes of the conventional cell.", "The remaining notes are on the crystal's structure and ground state.", "Nearly all the compounds of Fr from which the hull is built are copies of like elements' compounds, so a missing competing phase is likelier than usual."], "caution": "The crystal's structure or ground state is in some doubt; see the notes after the results.", "values": {"electron_mass_mₑ": 0.23, "electron_masses_by_direction_mₑ": {"along a": 0.095, "along c": 0.54, "along b": 1.1}, "electron_density_of_states_mass_mₑ": 0.47, "effective_density_of_conduction_states_at_300_K_per_cm3": 8.1e+18, "conduction_bottom_at": "near k = (0, 0.12, 0)", "distance_to_the_next_conduction_band_eV": 0.13, "hole_mass_mₑ": 0.63, "hole_masses_by_direction_mₑ": {"along a": 0.39, "along c": 0.47, "along b": 12}, "hole_density_of_states_mass_mₑ": 2.3, "effective_density_of_valence_states_at_300_K_per_cm3": 9e+19, "valence_top_at": "near k = (0.51, 0, 0.41)", "distance_to_the_next_valence_band_eV": 0.0}, "structure": {"cell": {"a": 4.738, "b": 14.802, "c": 7.498}, "sites": [["Fr", "4c", 0, 0.3618, 0.25], ["Au", "4a", 0, 0, 0], ["Au", "4c", 0, 0.6479, 0.25], ["As", "4c", 0, 0.1071, 0.25]], "relaxed_in": "r²SCAN+rVV10", "starting_structure": "a guess, made by putting other elements into another crystal's structure, with its cell estimated from like compounds, by learned potentials and a fit to DFT's volumes"}, "ground_state": {"method": "r²SCAN+rVV10", "program": "dft", "energy_above_hull_meV_per_atom": 19, "magnetic_order": "none"}, "notes_on_the_results": {"notes": ["The remaining notes are on the crystal's structure and ground state.", "At its size, the gap in r²SCAN+rVV10 is typically 20 to 40% too narrow, by our tests, and can be under half the real one."]}, "run_times": {"this_property": ["r²SCAN+rVV10 single point with band energies, 2 runs (8 atoms, 45 k-points): 31 s (bands at 1 k-point) and 43 s (bands at 45 k-points) on 4 vCPUs (Intel Xeon).", "r²SCAN+rVV10 single point with band energies, 5 runs (8 atoms, 45 k-points): from 10 s (bands at 166 k-points) to 40 s (bands at 320 k-points) on 16 vCPUs, summing to 2.0 min.", "BoltzTraP2, band interpolation and Boltzmann transport (8 atoms, 4 bands, 671 irreducible k-points): 17 s on 4 vCPUs (Intel Xeon).", "Together these used 39 vCPU-minutes."]}}